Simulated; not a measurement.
{"formula": "SrGaPO", "space_group": "P6_3mc", "property": "orbital make-up of the electronic states", "method": {"name": "r²SCAN, with Löwdin's projections of the states", "program": "our DFT code", "known_error": "In our tests on 61 crystals, our DFT code and VASP agreed within 0.05 eV on a centre and 1 point on a share nine times in ten, but another choice of orbitals often changes a share by 10 to 60% of itself, and typically moves a centre by 0.1 eV, or by 0.3 for an early metal's d and 0.7 for a metal's p."}, "notes": ["Our DFT code projects the states on free atoms' orbitals, made orthogonal by Löwdin's method, and our own script averages over energy, so counts and shares are approximate.", "A shell's centre is the mean energy of the middle 80% of its filled states, over all its element's atoms, and its marks are the means around their 10% and 90% points. Its count includes its share of the bonds, so a formally empty shell has one too.", "What a shell has below the lowest energy that is counted, as in the 2s bands of N, O and F, is left out, so its count can be short.", "Energies are from the valence-band top, and states are counted down to −12 eV, or −17 for Ga 4s. A shell may have gaps between its marks, so its centre is a mean and needn't be a level. Weight in a distant band can pull a mark far out, and the centre too.", "The shares of the highest filled and the lowest empty state are means over any states that are degenerate with them. Those within 0.3 eV can differ, since a flatter band nearby can outweigh that state.", "The rest of the states lies in shells that aren't named, such as most elements' outer s, or in no orbital, as between the atoms. Most metals' empty p shells aren't projected on, so their neighbours' counts and shares take in part of that weight.", "The empty d shell of Sr is projected on for the shares, and not for the counts.", "The d shell of Sr is wide enough to take in part of the neighbours' states, so its weight in the filled states can be too high.", "The remaining notes are on the crystal's structure and ground state.", "The gap in r²SCAN is typically 20 to 30% too narrow, by our tests."], "values": {"filled_shells": {"Ga 4s": {"electrons_per_atom": 0.9, "centre_eV": -6.61, "lower_mark_eV": -10.7, "upper_mark_eV": -3.5}, "Ga 4p": {"electrons_per_atom": 1.6, "centre_eV": -4.34, "lower_mark_eV": -10.0, "upper_mark_eV": -1.1}, "P 3p": {"electrons_per_atom": 4.1, "centre_eV": -1.89, "lower_mark_eV": -5.0, "upper_mark_eV": -0.7}, "O 2p": {"electrons_per_atom": 5.2, "centre_eV": -2.79, "lower_mark_eV": -4.5, "upper_mark_eV": -1.2}}, "shares_within_0.3_eV_of_the_valence_band_top_percent": {"P 3p": 77, "Ga 4p": 14, "O 2p": 5, "Sr 4d": 2, "the rest": 2}, "shares_within_0.3_eV_of_the_conduction_band_bottom_percent": {"Ga 4s": 24, "Ga 4p": 19, "Sr 4d": 18, "P 3p": 12, "O 2p": 2, "the rest": 25}, "shares_of_the_highest_filled_state_percent": {"P 3p": 80, "Ga 4p": 11, "O 2p": 6, "Sr 4d": 1, "the rest": 2}, "shares_of_the_lowest_empty_state_percent": {"Ga 4s": 22, "Sr 4d": 21, "Ga 4p": 20, "P 3p": 11, "O 2p": 2, "the rest": 23}}, "structure": {"cell": {"a": 3.932, "c": 11.705}, "sites": [["Sr", "2b", "1/3", "2/3", 0], ["Ga", "2a", 0, 0, 0.2289], ["P", "2b", "1/3", "2/3", 0.2979], ["O", "2a", 0, 0, 0.0703]], "relaxed_in": "r²SCAN", "starting_structure": "a guess, made by putting other elements into another crystal's structure, and relaxing or resizing it with learned potentials"}, "ground_state": {"method": "r²SCAN", "program": "our DFT code", "energy_above_hull_meV_per_atom": 0, "magnetic_order": "none"}, "run_times": {"this_property": ["Our DFT code, r²SCAN single point with density of states, 2 runs (8 atoms, 192 k-points, 1,280-point k-mesh for the density of states): 10 s each on 16 vCPUs (AMD EPYC).", "Of these, the runs added for the analysis of the shells (methods run: r²SCAN) used 2.7 vCPU-minutes.", "Of these, the runs added for the analysis of the band edges (methods run: r²SCAN) used 2.7 vCPU-minutes.", "A calculation may also rest on runs that weren't added for it."]}}